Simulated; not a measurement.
{"formula": "Zr6AlSn", "space_group": "P4/mmm", "property": "Bader charges", "method": {"name": "r²SCAN, with Bader's analysis of the density", "program": "our DFT code", "known_error": "In our tests on over 100 crystals, our DFT code's and VASP's mean charges of an element differed by 0.01 e in the median, and by about 0.3 e at most, in perchlorates, where our DFT code's match a calculation with all the electrons."}, "notes": ["Sites are numbered by element in the order of the structure's list, and are given only where an element's atoms differ by 0.05 e or more.", "A Bader charge is not an oxidation state: in a salt it's usually smaller, and in an alloy it also counts how the atoms share the space.", "Our own script averages the atoms' charges, and gives any maximum of the density on a bond between two like atoms of a non-metal or metalloid to those atoms.", "Electrons between the atoms, as in an electride, count as an atom's unless the density has a maximum there.", "The values leave out spin–orbit coupling."], "caution": "The crystal's structure or ground state is in some doubt; see the notes after the results.", "values": {"mean_charges_e": {"Zr": 0.49, "Al": -1.27, "Sn": -1.65}, "charges_of_unlike_sites_e": {"Zr1": 0.4, "Zr2": 0.65, "Zr3": 0.47}, "mean_basin_volumes_Å3": {"Zr": 19.7, "Al": 24.2, "Sn": 30.4}}, "structure": {"cell": {"a": 4.374, "c": 9.032}, "sites": [["Zr", "1a", 0, 0, 0], ["Zr", "1b", 0, 0, 0.5], ["Zr", "4i", 0, 0.5, 0.2406], ["Al", "1c", 0.5, 0.5, 0], ["Sn", "1d", 0.5, 0.5, 0.5]], "relaxed_in": "r²SCAN", "starting_structure": "a guess, made by putting other elements into another crystal's structure, and relaxing or resizing it with learned potentials"}, "ground_state": {"method": "r²SCAN", "program": "our DFT code", "energy_above_hull_meV_per_atom": 25, "magnetic_order": "none"}, "notes_on_the_results": {"notes": ["The remaining notes are on the crystal's structure and ground state.", "Learned potentials relaxed some other structures of this formula and put them higher, and DFT didn't calculate them, so one may still be lower."]}, "run_times": {"this_property": ["Our DFT code, r²SCAN single point with Bader charges (8 atoms, 512 k-points): 24 s on 4 vCPUs (AMD EPYC)."]}}